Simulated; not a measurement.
{"formula": "CsCmO3", "space_group": "Pm-3m", "property": "Bader charges", "method": {"name": "r²SCAN, with Bader's analysis of the density", "program": "our DFT code", "known_error": "In our tests on over 100 crystals, our DFT code's and VASP's mean charges of an element differed by 0.01 e in the median, and by about 0.3 e at most, in perchlorates, where our DFT code's match a calculation with all the electrons."}, "notes": ["A Bader charge is not an oxidation state: in a salt it's usually smaller, and in an alloy it also counts how the atoms share the space.", "Our own script averages the atoms' charges, and gives any maximum of the density on a bond between two like atoms of a non-metal or metalloid to those atoms.", "Electrons between the atoms, as in an electride, count as an atom's unless the density has a maximum there.", "The values leave out spin–orbit coupling.", "The remaining notes are on the crystal's structure and ground state.", "Nearly all the compounds of Cm from which the hull is built are copies of like elements' compounds, so a missing competing phase is likelier than usual.", "A partly filled 5f shell has several states in r²SCAN, and a calculation can end in one that is up to 0.1 eV per atom above the lowest, with another gap and another ranking of the magnetic orders.", "The ground state's moments on curium are the spins alone, without the orbital moments that spin–orbit coupling brings. The real moments on curium, and their order, may be quite different, or they may vanish.", "r²SCAN can give a metal moments that are too large, or that the real one lacks, and can choose the wrong order."], "caution": "The crystal's structure or ground state is in some doubt; see the notes after the results.", "structure": {"cell": {"a": 4.388}, "sites": [["Cs", "1a", 0, 0, 0], ["Cm", "1b", 0.5, 0.5, 0.5], ["O", "3c", 0, 0.5, 0.5]], "relaxed_in": "r²SCAN", "starting_structure": "a guess, made by putting other elements into a known structure and scaling its cell"}, "values": {"mean_charges_e": {"Cs": 0.83, "Cm": 2.35, "O": -1.06}, "mean_basin_volumes_Å3": {"Cs": 27.7, "Cm": 14.9, "O": 13.9}}, "ground_state": {"method": "r²SCAN", "program": "our DFT code", "energy_above_hull_meV_per_atom": 101, "magnetic_order": "ferromagnetic"}, "notes_on_the_results": {"notes": ["The remaining notes are on the crystal's structure and ground state.", "Another structure of this formula, one built by analogy with a form of CsPuO₃, in space group P4/mbm, lies 5 meV per atom below the crystal.", "r²SCAN puts the filled 5f levels of curium too high and the empty ones too low, which can close a gap, and then makes its magnetic order unreliable. Such salts are usually insulators, so the real crystal may well have a gap."]}, "run_times": {"this_property": ["Our DFT code, r²SCAN single point with Bader charges (5 atoms, 11×11×11 k-mesh, spin-polarised): 39 s on 4 vCPUs (Intel Xeon)."]}}